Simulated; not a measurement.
{"reaction": "MoOCl4 + SiH3 → MoOCl3 + SiH3Cl", "what": "Abstraction in the gas: SiH3 takes Cl from Mo.", "about": "One reaction of two uncharged molecules in the gas. The first is a precursor for atomic layer or chemical vapour deposition, a fragment of one or the product of its earlier exchanges, and the other a co-reactant, etchant, by-product or radical that it may meet. Such reactions run where doses overlap, and are only analogues of those on a surface. The reaction was listed by rule, so the same pair may react faster in another way, and its molecules may never have been made. Each is taken as a monomer, though some, such as BH3 and many of Al's, dimerise. Formulas show which atoms are joined, and no multiple bonds.", "method": {"program": "PySCF 2.15.1, in Gaussian basis sets with density fitting. Elements beyond Kr have scalar-relativistic core potentials, and lighter ones no relativity.", "search": "The learned potential OrbMol-v2 searched each molecule's shapes, conformers and spins. It sought the path from random guesses with the bonds half made, and by drawing the free molecules together, and followed each saddle down on both sides. Isomers of one complex are taken to interconvert freely.", "structures": "The lowest few forms of each molecule and the lowest path's saddles were relaxed in ωB97X-D3(BJ), in def2-TZVP with def2-SVP on C and H. So were that path's intermediates, and the reactants' complex and the deepest one where the potential binds them by over 34 kJ/mol, in one whole spin. That functional also gave the harmonic vibrations (by finite differences), the dipoles, the Mayer bond orders and the Hirshfeld charges, whose free atoms are spherical, spin-restricted Hartree–Fock ones.", "energies": "Single points on those structures in def2-TZVPD, with no counterpoise correction. ωB97M-V is the main method, and each molecule has the spin that is lowest in it. Open shells are unrestricted, and so is a singlet saddle, pair's complex or molecule with a partly filled d shell, where ωB97X-D3(BJ) finds that lower. Those states were tested for stability only in that functional, from which the others start. The d⁰ molecules of Cr, Ru and Os were tested too, unless a doubt says otherwise, but are taken as open shells only where all four functionals prefer that by 8 kJ/mol or more, since exact exchange favours it. Other singlet molecules are restricted and untested. r²SCAN has no exact exchange, and usually puts barriers too low. Spin–orbit coupling is left out, but for the levels of free O, OH and halogen atoms, which are from separate first-order PBE0 runs in our DFT code.", "CCSD(T)": "On restricted Hartree–Fock orbitals with a frozen core, in def2-TZVPP, plus MP2's change on going to def2-QZVPP. It isn't extrapolated to a complete basis. Transition metals' outer s and p shells, and the d shells of Ga to Br and In to I, are correlated in these valence bases with no counterpoise correction, which overbinds their saddles and complexes (by up to 26 kJ/mol, or 39%, in a few tests in MP2).", "thermal_terms": "Ideal gases at 1 bar, of rigid rotors with unscaled harmonic vibrations, each in one conformer. The entropy of modes under about 100 cm⁻¹ is damped by Grimme's formula. All the methods share these terms.", "rates": "Transition-state theory from the free reactants over each saddle, with Eckart's tunnelling. That is in series with their meeting, as hard spheres 5 Å across, and with the products' parting, by detailed balance with such a meeting (or for a single product, with its falling apart at kT/h). They're forward rates, in the limit of high pressure, with any complex in a steady state. An error of 10 kJ/mol changes one eightfold at 300 °C. The shared entropies' error can be tenfold too, and isn't in the spread."}, "known_errors": ["Against measurements on small molecules, ωB97M-V missed three of our five marks. Its reaction enthalpies are off by 7 kJ/mol on average (8%) in 27 cases with no transition metal, which passed, and by 20 (24%) in 14 with one, which missed. Its 16 rates of abstraction are off threefold on average, which passed. Its 12 other rates are off twentyfold, and their changes between like cases by 106%, which missed. The worst are its only two of transition metals: Ti(NMe2)4 with NH3 is ten million times too slow, for no known reason, and Fe(CO)4 with H2, which changes spin, 20,000 times too fast. Its 20 activation energies are off by 7 kJ/mol (42%), which missed. In that order CCSD(T), which lacks that Ti case, is off by 6%, 16%, elevenfold, eightfold and 21%. Four more cases have no calculated rate. Nearly all the rates are of silanes and germanes, and none is of Mo, W, Ru, Rh or Ir, nor of an exchange between centres, a silylation, an addition to an oxo or a transfer of O.", "In 47 random cases with a rate, most of them small, a separate search from other random starts gave one over ten times higher in 1 (2%), by 300,000 times, and over ten times lower in 2.", "DFT refines only the potential's lowest saddle for a stage, unless that fails. "], "molecules": {"MoOCl4": {"spin": "singlet", "reacting_bonds": ["Mo–Cl 2.27 Å, order 1.09"], "charges_e": ["Mo +0.82"], "dipole_D": 0.01, "symmetry_number": 4}, "SiH3": {"spin": "doublet", "dipole_D": 0.01, "symmetry_number": 3}, "MoOCl3": {"spin": "doublet", "charges_e": ["Mo +0.76"], "dipole_D": 0.93, "symmetry_number": 1}, "SiH3Cl": {"spin": "singlet", "reacting_bonds": ["Si–Cl 2.05 Å, order 1.13"], "charges_e": ["Si +0.34"], "dipole_D": 1.34, "symmetry_number": 3}}, "reaction_enthalpy_at_298_K_kJ_mol": {"ωB97M-V": -282.9, "PW6B95-D3(BJ)": -255.0, "PBE0-D3(BJ)": -245.5, "r²SCAN-D4": -211.9, "CCSD(T)": -256.2, "range": "71.0 kJ/mol, 28% of their mean size", "signs": "agree"}, "of_which_zero_point_kJ_mol": 8.0, "reaction_entropy_at_298_K_J_mol_K": 29.7, "ωB97M-V_reaction_free_energy_at_1_bar_kJ_mol": {"100 °C": -293.8, "200 °C": -296.2, "300 °C": -298.5, "400 °C": -300.6}, "paths": [{"whole_spin": "doublet", "tries": 72, "path": "The lowest found. A lower one may exist.", "stages": [{"no_saddle_in_DFT": "On the potential the free reactants can fall together into the products' complex with no barrier. ωB97X-D3(BJ) single points at 16 places on that approach, from +7 to -333 kJ/mol over those molecules in their lowest spins, rise by 5 kJ/mol, so there may be a barrier of up to about that, but a search from their top found no saddle of this reaction."}]}], "rates": {"no_saddle": "The methods enter only by the reaction's free energy, so their agreement says nothing of the rate's error.", "°C": [100, 200, 300, 400], "log10_rate_constant_cm3_per_molecule_and_s": {"hard spheres": [-9.4, -9.3, -9.3, -9.2]}, "ωB97M-V_log10_chance_per_collision": [0.0, 0.0, 0.0, 0.0], "ωB97M-V_limited_at_300_°C_by": "the reactants' meeting, so this is only a ceiling, and the need to line up can make the real rate far lower"}, "doubts": ["Some of these results are doubtful; see the notes after them."], "notes_on_the_results": {"doubts": ["A stage of the doublet path has no saddle in DFT, and its rate takes that stage to be no bottleneck."]}, "run_times": ["search over shapes, conformers and spins, with the learned potential OrbMol-v2, 4 runs (4 to 6 atoms): 12 to 31 s each on 4 vCPUs (AMD EPYC).", "ωB97X-D3(BJ) relaxations and vibrations, and single points in four functionals, in PySCF (6 atoms): 326 s on 8 vCPUs (AMD EPYC).", "ωB97X-D3(BJ) relaxations and vibrations, and single points in four functionals, in PySCF, 2 runs (4 to 5 atoms): 22 to 37 s each on 4 vCPUs (AMD EPYC).", "ωB97X-D3(BJ) relaxations and vibrations, and single points in four functionals, in PySCF (5 atoms): 859 s on 16 vCPUs (AMD EPYC).", "search for a reaction's path, with the learned potential OrbMol-v2 (10 atoms): 170 s on 16 vCPUs (AMD EPYC).", "ωB97X-D3(BJ) single points along a path, and a saddle search from its top, in PySCF (10 atoms): 3,849 s on 8 vCPUs (AMD EPYC).", "CCSD(T) in a triple-zeta basis, and MP2 in that and a quadruple-zeta one, in PySCF (6 atoms): 504 s on 8 vCPUs (AMD EPYC).", "CCSD(T) in a triple-zeta basis, and MP2 in that and a quadruple-zeta one, in PySCF, 2 runs (4 to 5 atoms): 16 to 24 s each on 4 vCPUs (AMD EPYC).", "CCSD(T) in a triple-zeta basis, and MP2 in that and a quadruple-zeta one, in PySCF (5 atoms): 1,049 s on 16 vCPUs (AMD EPYC)."]}